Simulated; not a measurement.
{"property": "how strain changes a hop's barrier", "host": "rutile SnO2", "formula": "SnO2", "defect": "an interstitial Al", "symbol": "Al_i", "charges": [3], "method": "Plane-wave PAW DFT, as the runs below name it.", "no_result": "The saddle search stopped at step 4 on a point that it couldn't confirm as either a saddle or a minimum.", "run_times": ["r²SCAN relaxation and search for lower states of the perfect supercell, in the DFT code (120 atoms): 69 s on 8 vCPUs (AMD EPYC).", "r²SCAN relaxation and search for lower states, in the DFT code (121 atoms): 137 s on 8 vCPUs (AMD EPYC).", "r²SCAN relaxations and searches for lower states under strain of the perfect supercell, in the DFT code, 4 runs (120 atoms): 148 to 257 s each on 8 vCPUs (AMD EPYC, Intel Xeon).", "r²SCAN relaxations and searches for lower states under strain, in the DFT code (121 atoms): 805 s on 8 vCPUs (AMD EPYC).", "r²SCAN saddle search and search for lower states, in the DFT code, 2 runs: 315 to 330 s each on 8 vCPUs (Intel Xeon)."]}